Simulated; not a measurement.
{"material": "P4₂/mnm Bi₂MgO₆(110) on P-3m1 Ba₃MgNb₂O₉(11-20)", "family": "junctions of semiconductors and insulators", "design": {"substrate": "Ba3MgNb2O9", "film": "Bi2MgO6", "fit": 1}, "method": "One abrupt interface between two stoichiometric slabs in vacuum, at 0 K, with the film strained to the substrate. Indices are on the axes of each space group's standard setting. Each crystal was relaxed beforehand in r²SCAN+rVV10 in VASP. The learned potential PET-MAD ranked its faces and endings, and with D3 chose the arrangement, and but for magnetic metals and some other magnets set the film's thinning and inner displacements and each slab's far face, which DFT holds as they are. r²SCAN+rVV10 in our DFT code (PAW, 480 eV, dipole correction) relaxed up to 6 Å on each side of the interface, and the same atoms of each slab alone, for up to three pairs of endings. The values are those of the pair with the highest work of separation less the cost of its two cuts, which is the potential's less what the bare slabs gain in DFT. Band edges are those of the unstrained bulk crystals in HSE06, plus any spin–orbit shift from r²SCAN in VASP, lined up by the atoms' potentials in each slab's middle, and followed to the interface along any field there.", "check_against_measurements": {"summary": "The valence offsets were compared with published measurements on 103 pairs, whatever face was measured, and the conduction offsets on 40, many of them derived from measured gaps. They were 0.91 and 0.93 eV off (root mean square). Half of the valence offsets were within 0.38 eV, but 19 missed by over 1 eV, and the worst by 3.9 eV. Sorted afterwards, those with a face that is said to be made neutral by a partly filled plane, or with a warning of a field, did no better than predicting no change, and those with a gap of over 6 eV were about 1.2 eV off. The work and the dipole are unchecked. About a fifth of the library was added after this comparison: most of its magnets, ordered alloys and semimetals, every crystal of over 24 atoms, and those with Pr, Nd or a noble gas.", "properties": {"valence offset": {"bar": "missed, with a mean error in a change of 0.92 eV, against a bar of 0.35 and 1.76 for predicting no change", "least_change_taken_as_resolved": "0.95 eV"}, "conduction offset": {"bar": "missed, with a mean error in a change of 0.70 eV, against a bar of 0.35 and 1.42 for predicting no change", "least_change_taken_as_resolved": "0.95 eV"}}}, "warnings": ["Spin–orbit coupling may close or invert Bi₂MgO₆'s gap, which these edges don't allow for, so they may be out by a few tenths of an eV.", "Nothing tests how far the two crystals would react in time, or whether this interface could be grown. Other faces, endings or oxygen contents can give very different values."], "caution": "Some of these results are doubtful; see the notes after them.", "substrate": {"formula": "Ba3MgNb2O9", "space_group": "P-3m1", "lattice_lengths_A": [5.762, 5.762, 7.072], "face": "(11-20)", "cells_in_the_ending": 1, "outer_planes_before_relaxing": "O₃, Ba₃MgNb₂O₃ at 1.4 Å, O₆ at 2.9 Å (the cut goes through a plane of O₆, and leaves it partly filled, with O₃)", "on_the_relaxed_bare_face": "each element's outermost atom lies at a depth of 0.0 Å for O, 1.1 Å for Nb, 1.2 Å for Ba and 1.6 Å for Mg", "hse06_gap_eV": 4.26, "r2scan_rvv10_gap_without_spin_orbit_coupling_eV": 3.29, "spin_orbit_coupling_included": true, "bare_ionisation_energy_eV": 7.35, "bare_electron_affinity_eV": 3.09}, "film": {"formula": "Bi2MgO6", "space_group": "P4_2/mnm", "lattice_lengths_A": [4.826, 4.826, 9.764], "face": "(110)", "cells_in_the_ending": 1, "outer_planes_before_relaxing": "O₃, Bi₄Mg₂O₆ at 1.4 Å, O₃ at 2.7 Å", "on_the_relaxed_bare_face": "each element's outermost atom lies at a depth of 0.0 Å for O, 1.3 Å for Bi and 1.3 Å for Mg", "note": "The lattice lengths are the unstrained crystal's, and the bare levels the strained film's.", "hse06_gap_eV": 1.07, "r2scan_rvv10_gap_without_spin_orbit_coupling_eV": 0.1, "spin_orbit_coupling_included": true, "bare_ionisation_energy_eV": 8.62, "bare_electron_affinity_eV": 7.55}, "fit": "1 cell of Bi₂MgO₆(110) on 1 of Ba₃MgNb₂O₉(11-20), with [1-10] along [0001], in 70.6 Å² and 231 atoms; the film is strained by +3.6% and +2.2% in the plane and −0.6% along its normal", "values": {"valence_offset_eV": -0.22, "conduction_offset_eV": -3.41, "work_of_separation_J_per_m2": 1.38, "shortest_distance_across_A": 2.07, "interface_dipole_eV": 1.05, "alignment": "staggered (type II), with the lower conduction edge in Bi₂MgO₆ and the higher valence edge in Ba₃MgNb₂O₉"}, "standard_errors": {}, "definitions": {"valence_offset_eV": "The film's valence edge less the substrate's.", "conduction_offset_eV": "The film's conduction edge less the substrate's.", "work_of_separation_J_per_m2": "The energy to part the interface into two relaxed slabs, with the film still strained.", "shortest_distance_across_A": "The shortest distance between an atom of the substrate and one of the film.", "interface_dipole_eV": "How far joining raises the film's levels against the substrate's, from where a common vacuum level puts them."}, "search": ["the learned potential PET-MAD, with D3's dispersion, relaxed 32 placings, and has a work of separation of 1.44 J/m² for this one", "Ba₃MgNb₂O₉ ends, before relaxing and in one cell of its face, in O₃, Ba₃MgNb₂O₃ at 1.4 Å, O₆ at 2.9 Å (the cut goes through a plane of O₆, and leaves it partly filled, with O₃)", "Bi₂MgO₆ ends, before relaxing and in one cell of its face, in O₃, Bi₄Mg₂O₆ at 1.4 Å, O₃ at 2.7 Å"], "other_endings": [], "bonding": "shortest distance across 2.07 Å (Bi–O, the film's atom first); contacts within 1.17 times their covalent radii and 0.7 Å of both atoms' shortest: Bi–O 2.8 per nm² at 2.07–2.16 Å, O–Mg 1.4 per nm² at 2.10 Å, O–Nb 1.4 per nm² at 2.21 Å, O–Ba 2.8 per nm² at 2.48–2.68 Å, Mg–Ba 1.4 per nm² at 3.69 Å", "structure": {"cell_A": [[7.072, 0.0, 0.0], [0.0, 9.98, 0.0], [0.0, 0.0, 57.6]], "symbols": "O O O Ba Ba Ba Mg Nb Nb O O O O O O O O O Ba Ba Ba Mg Nb Nb O O O O O O O O O Ba Ba Ba Mg Nb Nb O O O O O O O O O Ba Ba Ba Mg Nb Nb O O O O O O O O O Ba Ba Ba Mg Nb Nb O O O O O O O O O Ba Ba Ba Mg Nb Nb O O O O O O O O O Ba Ba Ba Mg Nb Nb O O O O O O O O O Bi Bi Bi Bi Mg Mg O O O O O O O O O O O O Bi Bi Bi Bi Mg Mg O O O O O O O O O O O O Bi Bi Bi Bi Mg Mg O O O O O O O O O O O O Bi Bi Bi Bi Mg Mg O O O O O O O O O O O O Bi Bi Bi Bi Mg Mg O O O O O O O O O O O O Bi Bi Bi Bi Mg Mg O O O O O O O O O O O O Bi Bi Bi Bi Mg Mg O O O O O O O O O", "substrate_atoms": 105, "positions_from_the_learned_potential_A": [[0.17, 2.38, 7.19], [2.36, 5.95, 6.98], [4.81, 4.14, 6.9], [0.02, 0.08, 8.38], [4.77, 6.4, 8.23], [2.38, 3.41, 7.91], [3.49, 9.96, 8.55], [1.4, 6.6, 8.36], [5.79, 3.18, 8.07], [0.07, 5.15, 8.31], [2.2, 8.44, 8.19], [4.67, 1.57, 8.17], [4.8, 4.1, 9.63], [2.43, 5.94, 9.74], [7.03, 7.56, 9.61], [7.0, 2.43, 9.85], [2.25, 0.91, 9.69], [4.77, 9.07, 9.69], [7.04, 4.96, 11.11], [4.7, 1.73, 11.14], [2.36, 8.35, 11.23], [3.59, 4.96, 11.14], [1.24, 1.74, 11.14], [5.83, 8.31, 11.15], [0.0, 9.94, 11.16], [2.3, 3.31, 11.16], [4.8, 6.69, 11.16], [4.76, 9.13, 12.55], [2.31, 0.85, 12.55], [0.0, 2.49, 12.59], [0.0, 7.48, 12.59], [2.31, 5.84, 12.63], [4.76, 4.14, 12.63], [0.0, 9.98, 14.03], [4.72, 6.65, 14.03], [2.36, 3.33, 14.03], [3.54, 9.98, 14.03], [1.27, 6.65, 14.03], [5.8, 3.33, 14.03], [0.0, 4.99, 14.03], [2.31, 8.27, 14.03], [4.76, 1.71, 14.03], [4.76, 4.14, 15.44], [2.31, 5.84, 15.44], [0.0, 7.48, 15.47], [0.0, 2.49, 15.47], [2.31, 0.85, 15.51], [4.76, 9.13, 15.51], [0.0, 4.99, 16.91], [4.72, 1.66, 16.91], [2.36, 8.32, 16.91], [3.54, 4.99, 16.91], [1.27, 1.66, 16.91], [5.8, 8.32, 16.91], [0.0, 9.98, 16.91], [2.31, 3.28, 16.91], [4.76, 6.7, 16.91], [4.76, 9.13, 18.32], [2.31, 0.85, 18.32], [0.0, 2.49, 18.35], [0.0, 7.48, 18.35], [2.31, 5.84, 18.39], [4.76, 4.14, 18.39], [0.0, 9.98, 19.8], [4.72, 6.65, 19.8], [2.36, 3.33, 19.8], [3.54, 9.98, 19.8], [1.27, 6.65, 19.8], [5.8, 3.33, 19.8], [0.0, 4.99, 19.8], [2.31, 8.27, 19.8], [4.76, 1.71, 19.8], [4.76, 4.14, 21.2], [2.31, 5.84, 21.2], [0.0, 7.48, 21.24], [0.0, 2.49, 21.24], [2.31, 0.85, 21.27], [4.76, 9.13, 21.27], [7.07, 4.99, 22.72], [4.71, 1.7, 22.71], [2.35, 8.34, 22.68], [3.55, 5.0, 22.71], [1.26, 1.7, 22.72], [5.82, 8.34, 22.7], [0.01, 9.93, 22.66], [2.3, 3.3, 22.64], [4.75, 6.73, 22.65], [4.79, 9.1, 24.17], [2.29, 0.91, 24.15], [7.06, 2.4, 24.03], [7.07, 7.45, 24.12], [2.4, 5.85, 24.28], [4.82, 4.11, 24.0], [7.0, 0.16, 25.64], [4.78, 6.66, 25.56], [2.28, 3.4, 25.62], [3.51, 0.03, 25.5], [1.29, 6.75, 25.58], [5.72, 3.41, 25.57], [0.06, 4.89, 25.36], [2.1, 8.43, 25.37], [4.76, 1.69, 25.44], [4.62, 4.34, 26.68], [7.0, 6.94, 26.94], [7.05, 2.51, 26.82], [3.34, 9.25, 50.7], [3.34, 5.97, 50.61], [3.32, 2.57, 50.61], [6.87, 5.97, 49.22], [6.88, 2.57, 49.22], [3.34, 0.95, 49.43], [3.34, 7.58, 49.43], [6.88, 9.26, 49.19], [3.33, 4.27, 49.47], [5.55, 4.26, 49.52], [1.13, 4.27, 49.52], [5.57, 0.93, 49.44], [1.11, 7.6, 49.43], [1.11, 0.93, 49.43], [5.57, 7.61, 49.43], [3.33, 2.58, 48.02], [3.34, 5.94, 48.02], [3.34, 9.25, 48.04], [6.87, 9.25, 47.21], [6.87, 5.9, 47.18], [6.87, 2.63, 47.18], [3.34, 5.93, 45.93], [3.34, 2.61, 45.93], [6.88, 0.93, 45.87], [6.88, 7.6, 45.87], [3.34, 9.25, 45.95], [6.87, 4.26, 45.86], [1.97, 4.26, 45.9], [4.71, 4.27, 45.9], [1.95, 0.94, 45.92], [4.73, 7.59, 45.91], [4.73, 0.94, 45.92], [1.95, 7.59, 45.92], [6.87, 2.6, 44.62], [6.88, 5.93, 44.62], [6.88, 9.26, 44.57], [3.34, 9.26, 43.85], [3.34, 5.93, 43.81], [3.34, 2.61, 43.81], [6.87, 5.93, 42.52], [6.88, 2.6, 42.52], [3.34, 0.94, 42.52], [3.34, 7.59, 42.51], [6.87, 9.26, 42.52], [3.34, 4.27, 42.52], [5.51, 4.27, 42.52], [1.17, 4.27, 42.52], [5.51, 0.96, 42.52], [1.17, 7.57, 42.51], [1.17, 0.96, 42.52], [5.51, 7.57, 42.51], [3.34, 2.6, 41.23], [3.34, 5.93, 41.22], [3.34, 9.26, 41.18], [6.87, 9.26, 40.46], [6.87, 5.93, 40.41], [6.87, 2.61, 40.42], [3.34, 5.93, 39.12], [3.34, 2.6, 39.12], [6.87, 0.94, 39.12], [6.88, 7.59, 39.12], [3.34, 9.26, 39.12], [6.87, 4.27, 39.12], [1.97, 4.27, 39.12], [4.7, 4.27, 39.13], [1.97, 0.96, 39.12], [4.71, 7.57, 39.12], [4.71, 0.96, 39.13], [1.97, 7.57, 39.12], [6.87, 2.6, 37.83], [6.88, 5.93, 37.83], [6.88, 9.26, 37.79], [3.34, 9.26, 37.07], [3.34, 5.93, 37.02], [3.34, 2.61, 37.02], [6.87, 5.93, 35.73], [6.88, 2.6, 35.73], [3.34, 0.94, 35.73], [3.34, 7.59, 35.73], [6.87, 9.26, 35.73], [3.34, 4.27, 35.73], [5.51, 4.27, 35.73], [1.17, 4.27, 35.73], [5.51, 0.96, 35.73], [1.17, 7.57, 35.73], [1.17, 0.96, 35.74], [5.51, 7.57, 35.73], [3.34, 2.6, 34.44], [3.34, 5.93, 34.44], [3.34, 9.26, 34.39], [6.87, 9.26, 33.68], [6.87, 5.93, 33.63], [6.87, 2.61, 33.63], [3.34, 5.93, 32.3], [3.33, 2.6, 32.36], [6.88, 0.95, 32.38], [6.88, 7.58, 32.38], [3.34, 9.25, 32.34], [6.86, 4.27, 32.31], [1.97, 4.28, 32.3], [4.69, 4.27, 32.3], [1.96, 0.93, 32.34], [4.69, 7.57, 32.29], [4.71, 0.96, 32.32], [1.97, 7.58, 32.29], [6.95, 2.58, 31.01], [6.83, 5.95, 31.03], [6.76, 9.26, 31.1], [3.33, 9.24, 30.22], [3.31, 5.9, 30.06], [3.32, 2.59, 30.29], [6.86, 5.98, 28.94], [6.98, 2.57, 28.91], [3.35, 0.93, 28.97], [3.16, 7.61, 28.85], [6.74, 9.26, 29.2], [3.47, 4.13, 28.94], [5.6, 4.24, 29.1], [1.19, 4.36, 28.71], [5.54, 0.93, 28.82], [1.06, 7.7, 29.21], [1.11, 0.78, 28.86], [5.33, 7.56, 28.8], [3.09, 2.48, 27.75], [2.63, 6.42, 27.12], [3.45, 9.36, 27.49]], "relaxed_positions_A": [[0.17, 2.38, 7.19], [2.36, 5.95, 6.98], [4.81, 4.14, 6.9], [0.02, 0.08, 8.38], [4.77, 6.4, 8.23], [2.38, 3.41, 7.91], [3.49, 9.96, 8.55], [1.4, 6.6, 8.36], [5.79, 3.18, 8.07], [0.07, 5.15, 8.31], [2.2, 8.44, 8.19], [4.67, 1.57, 8.17], [4.8, 4.1, 9.63], [2.43, 5.94, 9.74], [7.03, 7.56, 9.61], [7.0, 2.43, 9.85], [2.25, 0.91, 9.69], [4.77, 9.07, 9.69], [7.04, 4.96, 11.11], [4.7, 1.73, 11.14], [2.36, 8.35, 11.23], [3.59, 4.96, 11.14], [1.24, 1.74, 11.14], [5.83, 8.31, 11.15], [0.0, 9.94, 11.16], [2.3, 3.31, 11.16], [4.8, 6.69, 11.16], [4.76, 9.13, 12.55], [2.31, 0.85, 12.55], [0.0, 2.49, 12.59], [0.0, 7.48, 12.59], [2.31, 5.84, 12.63], [4.76, 4.14, 12.63], [0.0, 9.98, 14.03], [4.72, 6.65, 14.03], [2.36, 3.33, 14.03], [3.54, 9.98, 14.03], [1.27, 6.65, 14.03], [5.8, 3.33, 14.03], [0.0, 4.99, 14.03], [2.31, 8.27, 14.03], [4.76, 1.71, 14.03], [4.76, 4.14, 15.44], [2.31, 5.84, 15.44], [0.0, 7.48, 15.47], [0.0, 2.49, 15.47], [2.31, 0.85, 15.51], [4.76, 9.13, 15.51], [0.0, 4.99, 16.91], [4.72, 1.66, 16.91], [2.36, 8.32, 16.91], [3.54, 4.99, 16.91], [1.27, 1.66, 16.91], [5.8, 8.32, 16.91], [0.0, 9.98, 16.91], [2.31, 3.28, 16.91], [4.76, 6.7, 16.91], [4.76, 9.13, 18.32], [2.31, 0.85, 18.32], [0.0, 2.49, 18.35], [0.0, 7.48, 18.35], [2.31, 5.84, 18.39], [4.76, 4.14, 18.39], [0.0, 9.98, 19.8], [4.72, 6.65, 19.8], [2.36, 3.33, 19.8], [3.54, 9.98, 19.8], [1.27, 6.65, 19.8], [5.8, 3.33, 19.8], [0.0, 4.99, 19.8], [2.31, 8.27, 19.8], [4.76, 1.71, 19.8], [4.76, 4.14, 21.2], [2.31, 5.84, 21.2], [0.0, 7.48, 21.24], [0.0, 2.49, 21.24], [2.31, 0.85, 21.27], [4.76, 9.13, 21.27], [7.06, 4.98, 22.69], [4.7, 1.71, 22.69], [2.36, 8.34, 22.65], [3.55, 4.99, 22.68], [1.25, 1.7, 22.69], [5.82, 8.34, 22.66], [0.02, 9.92, 22.68], [2.3, 3.3, 22.66], [4.77, 6.73, 22.67], [4.82, 9.09, 24.17], [2.27, 0.89, 24.15], [7.05, 2.38, 24.03], [7.1, 7.43, 24.15], [2.42, 5.82, 24.31], [4.81, 4.12, 24.01], [7.02, 0.13, 25.58], [4.77, 6.64, 25.53], [2.29, 3.37, 25.56], [3.52, 0.01, 25.46], [1.27, 6.74, 25.53], [5.72, 3.4, 25.55], [0.08, 4.87, 25.35], [2.15, 8.39, 25.38], [4.76, 1.69, 25.44], [4.66, 4.31, 26.71], [7.01, 6.9, 26.94], [7.07, 2.49, 26.82], [3.34, 9.29, 50.68], [3.34, 6.0, 50.59], [3.33, 2.6, 50.58], [6.88, 6.0, 49.2], [6.88, 2.6, 49.19], [3.35, 0.98, 49.41], [3.35, 7.62, 49.41], [6.88, 9.29, 49.17], [3.34, 4.3, 49.44], [5.55, 4.3, 49.49], [1.14, 4.3, 49.5], [5.57, 0.97, 49.41], [1.12, 7.64, 49.4], [1.12, 0.96, 49.4], [5.58, 7.64, 49.41], [3.34, 2.62, 47.99], [3.34, 5.98, 47.99], [3.35, 9.29, 48.02], [6.88, 9.29, 47.19], [6.88, 5.94, 47.16], [6.88, 2.67, 47.16], [3.34, 5.96, 45.9], [3.34, 2.64, 45.9], [6.88, 0.97, 45.84], [6.88, 7.63, 45.84], [3.34, 9.29, 45.93], [6.87, 4.3, 45.84], [1.97, 4.3, 45.87], [4.71, 4.3, 45.87], [1.95, 0.98, 45.89], [4.73, 7.62, 45.89], [4.73, 0.98, 45.89], [1.96, 7.63, 45.89], [6.88, 2.64, 44.59], [6.88, 5.96, 44.59], [6.88, 9.29, 44.55], [3.34, 9.29, 43.83], [3.34, 5.96, 43.78], [3.34, 2.64, 43.78], [6.88, 5.97, 42.49], [6.88, 2.64, 42.49], [3.34, 0.98, 42.49], [3.34, 7.63, 42.49], [6.88, 9.29, 42.49], [3.34, 4.3, 42.49], [5.52, 4.3, 42.49], [1.17, 4.3, 42.49], [5.51, 1.0, 42.49], [1.18, 7.61, 42.49], [1.18, 1.0, 42.5], [5.51, 7.61, 42.49], [3.34, 2.64, 41.2], [3.35, 5.96, 41.2], [3.35, 9.29, 41.15], [6.88, 9.29, 40.44], [6.88, 5.96, 40.39], [6.88, 2.64, 40.39], [3.34, 5.97, 39.1], [3.35, 2.64, 39.1], [6.88, 0.98, 39.1], [6.88, 7.63, 39.1], [3.34, 9.29, 39.1], [6.88, 4.3, 39.1], [1.98, 4.3, 39.1], [4.71, 4.3, 39.1], [1.98, 1.0, 39.1], [4.71, 7.61, 39.1], [4.71, 1.0, 39.1], [1.98, 7.61, 39.1], [6.88, 2.64, 37.81], [6.88, 5.96, 37.81], [6.88, 9.29, 37.76], [3.34, 9.29, 37.05], [3.34, 5.96, 37.0], [3.34, 2.64, 37.0], [6.88, 5.97, 35.71], [6.88, 2.64, 35.71], [3.34, 0.98, 35.71], [3.34, 7.63, 35.71], [6.88, 9.29, 35.71], [3.34, 4.3, 35.71], [5.52, 4.3, 35.71], [1.17, 4.3, 35.71], [5.51, 1.0, 35.71], [1.18, 7.61, 35.71], [1.18, 1.0, 35.71], [5.51, 7.61, 35.71], [3.34, 2.64, 34.42], [3.35, 5.96, 34.42], [3.35, 9.29, 34.37], [6.88, 9.29, 33.65], [6.88, 5.96, 33.61], [6.88, 2.64, 33.61], [3.34, 5.97, 32.27], [3.34, 2.64, 32.33], [6.88, 0.99, 32.35], [6.88, 7.62, 32.34], [3.35, 9.29, 32.3], [6.86, 4.31, 32.28], [1.98, 4.33, 32.31], [4.7, 4.32, 32.31], [1.97, 0.97, 32.33], [4.7, 7.61, 32.29], [4.72, 1.0, 32.32], [1.97, 7.62, 32.3], [6.95, 2.62, 31.0], [6.85, 5.99, 31.01], [6.76, 9.3, 31.08], [3.33, 9.27, 30.21], [3.31, 5.94, 30.07], [3.34, 2.64, 30.28], [6.88, 6.02, 28.9], [6.98, 2.61, 28.89], [3.35, 0.97, 28.95], [3.17, 7.64, 28.82], [6.74, 9.29, 29.17], [3.5, 4.21, 28.85], [5.61, 4.3, 29.13], [1.2, 4.38, 28.71], [5.53, 0.97, 28.84], [1.07, 7.75, 29.2], [1.11, 0.82, 28.9], [5.34, 7.6, 28.79], [3.07, 2.52, 27.76], [2.69, 6.39, 27.19], [3.45, 9.4, 27.47]], "largest_force_eV_per_A": 0.081}, "notes_on_the_results": {"warnings": ["Ba₃MgNb₂O₉'s bare levels, and so the dipole, are those of its partly filled plane, and may be far from a real surface's. So may the line-up, where the crystals hardly bond.", "In the slab of Bi₂MgO₆, the elements' potentials have shifted from the bulk's by amounts that differ by 0.28 eV, and their mean places its edges.", "The joined cell has rearranged, moving an atom of O in Ba₃MgNb₂O₉ by 2.6 Å, and another search could end elsewhere.", "The crystals have begun to react or mix, and the values include that. These atoms have lost at least half of their shortest bonds to their own crystal, and are bonded to the other: 1 O of Bi₂MgO₆ (from Mg to Nb).", "Alone, the slab of Ba₃MgNb₂O₉ has rearranged, moving an atom of O by 3.0 Å. Its bare levels are that slab's, and the work is measured against it."]}, "run_times": ["structure search with the learned potential PET-MAD and D3 (231 atoms): 827 s on 16 vCPUs (Intel Xeon).", "r²SCAN+rVV10 potentials and edges of a bulk crystal in our DFT code, 2 runs (15 to 18 atoms): 6 to 8 s each on 16 vCPUs (AMD EPYC).", "HSE06 band edges of a bulk crystal in our DFT code, 2 runs (15 to 18 atoms): 10 to 12 s each on 16 vCPUs (AMD EPYC).", "r²SCAN+rVV10 relaxation of a slab in our DFT code, 3 runs (105 to 231 atoms): 123 to 1,448 s each on 16 vCPUs (Intel Xeon).", "r²SCAN+rVV10 single point of a slab in our DFT code, 3 runs (105 to 231 atoms): 66 to 474 s each on 16 vCPUs (Intel Xeon)."]}